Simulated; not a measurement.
{"property": "local vibrational modes of a defect", "host": "3C-SiC", "formula": "SiC", "defect": "an interstitial N", "symbol": "N_i", "charge": "-1", "space_group_of_the_host": "F-43m", "series": ["Local modes of an interstitial atom in 3C-SiC", "Local modes of N_i in 3C-SiC, by charge", "Local modes of N_i(-1) across hosts"], "method": "Every value is calculated by DFT, and not measured, in the plane-wave PAW program VASP 6.6.1, and is in the meta-GGA r²SCAN unless it's under another method's name. The cell has 90 sites, on the lattice of r²SCAN in our DFT code, with one mean-value k-point, a cutoff of 500 eV and the PAW files C_GW_new, N_GW_new and Si. Its charge has a uniform background, and its forces no correction for that. Each run began with a rough one in PBEsol, from neutral atoms, whose mismatch in charge can set off a BRMIX warning there. The form and spin that it starts from were the lowest at this charge in HSE06, in a search of many sites, shapes and spins in our DFT code, in which this charge is stable for some Fermi levels. That leaves out states whose carrier spreads into the host's bands. Such a search misses a lower form in about 4% of cases. r²SCAN relaxed that start, and moved the light atom (N#1) by ±0.02 Å along three axes. The other force constants began as the perfect supercell's in r²SCAN, with guessed springs for new bonds. Those that a local mode needs were then calculated, by further moves along it, until at least 95% of it lay along calculated moves. That analysis is by our own code. To compare methods, the screened hybrid HSE06 and the GGAs PBEsol and RPBE were each set to relax the defect in that cell, and to move it there along the highest of those modes, up to three (only the highest of a degenerate set), allowing for a small change in their shape. All keep that one lattice. Each method's own would change its values. There is no dispersion term, spin–orbit coupling, temperature or zero-point expansion of the lattice.", "lab_check": "For modes of heavier atoms, r²SCAN passed a check against 45 measured lines in semiconductors, with none in an oxide. It found no mode for one. Its harmonic values of the rest were 2.0% off on average and 9% at worst, and its changes between defects in one host were 8% off, with the right sign in 269 of the 270 that were over 3%. HSE06 was about 2% off, and PBEsol and RPBE 3 to 4% too low. Over both H and heavier atoms, 45 isotope shifts were 4.6% off. Most of the measured lines were read in abstracts, reviews and tables, and no mode in a gap of the host's bands was among them.", "known_error": "In 95 defects in oxides, nitrides and other crystals with wide gaps, a cell of about twice this size changed local modes by 0.5% on average and 2.6% at most, but for one that relaxed otherwise. A 2×2×2 k-mesh changed those of about 120 defects by 0.2% on average and 3% at most. Harder PAW files at 950 eV changed 115 defects' modes by 0.5% on average and 7% at most. Moving every atom changed three defects' by at most 0.2%. A mode near a band's edge can count as local in one cell and not in another, and one can be missed if it's weakly localised, above all in a gap, or if it lies mostly on a displaced neighbour. Under 1,000 cm⁻¹ HSE06's values, which come from its forces, are now and then rough. ", "definitions": "A local mode here lies outside the perfect crystal's phonon bands (over 1% above their top, or in a gap and 2.5% clear of them), and has at least 30% of its kinetic energy on the light atoms and their neighbours. The defect's other atoms may have modes of their own, which are given apart, and only where they were calculated and lie over 2% above the bands. The point group is that of the atoms within about 3 Å of the defect, to 0.05 Å. Modes that it makes degenerate are given as one, at their mean, since the cell's shape and its k-points can split them, and can lower the point group too. Wavenumbers are harmonic unless they're called anharmonic, and are for each element's commonest isotope. Whether a mode shows in infrared absorption or Raman scattering isn't calculated. A light atom's force constants and own wavenumbers are with every other atom held, along its three principal axes, and aren't lines of a spectrum. Its quartiles are those of the wavenumbers among which its kinetic energy along that axis is shared once all atoms move. Inside the host's bands these are rough, since they rest mostly on the perfect crystal's force constants, and are no sharp lines. A small v is a vacancy.", "notes": ["In the search this charge was stable over less than 0.15 eV of Fermi levels in HSE06 and not stable in r²SCAN, so it may not occur in equilibrium."], "structure_in_r²SCAN": {"shape": "One N lies 0.92 Å from a 4-fold site of C, with 1 C at 1.43 Å and 2 Si at 1.61 to 1.77 Å. Of the host's other atoms, these have drawn apart: Si–C from 1.89 to 2.76 Å.", "point_group": "C1", "atoms_Å": {"N#1": "0.000 0.000 0.000", "C#2": "0.272 -1.277 -0.572", "Si#3": "-1.202 0.488 0.962", "Si#4": "1.127 0.212 -1.348", "Si#5": "-1.044 -2.081 -1.474"}, "largest_force_left_eV/Å": 0.009}, "electrons_in_r²SCAN": {"net_spin_μB": 0, "least_gap_within_one_spin_at_the_k_point_eV": 1.35, "energies_of_other_net_spins_above_it_unrelaxed_eV": {"2 μB": 1.52}}, "top_of_the_host's_phonon_bands_in_r²SCAN": "965 cm⁻¹, from the force constants of a perfect cell of 216 sites. Those lack the long-range field of the longest longitudinal optical waves, which may lie higher, or in a gap. Without that field a gap among the optical bands can also close, and a mode in it then isn't listed.", "local_modes": [{"r²SCAN_wavenumber_cm⁻¹": 1368, "degeneracy": 1, "lies": "42% above the host's phonon bands", "shares_of_its_kinetic_energy": {"N#1": 0.66, "C#2": 0.26, "Si#3": 0.06}, "moves_for_a_longest_of_1": {"N#1": "-0.54 0.60 0.58", "C#2": "0.02 -0.63 -0.23", "Si#3": "0.16 -0.05 -0.12", "Si#4": "0.06 0.04 -0.06"}, "changes_of_bonds_with_those_moves": {"N#1–C#2": 1.54, "N#1–Si#3": -1.14, "N#1–Si#4": 0.8}, "direction_of_N#1's_move": "2° from a ⟨111⟩ direction", "isotopes_in_r²SCAN": [{"change": "¹⁵N in place of ¹⁴N at N#1", "wavenumber_cm⁻¹": 1338, "shift_cm⁻¹": -30.3}, {"change": "¹³C in place of ¹²C at C#2", "wavenumber_cm⁻¹": 1355, "shift_cm⁻¹": -13.2}], "by_method_cm⁻¹": {"r²SCAN": 1368, "HSE06": 1392, "PBEsol": 1338, "RPBE": 1331}, "methods'_range_as_%_of_their_mean": 4.5}, {"r²SCAN_wavenumber_cm⁻¹": 988, "degeneracy": 1, "lies": "2% above the host's phonon bands, but so near them that the longest longitudinal optical waves, which the cell lacks, may reach it", "motion": "It's mostly a motion of other atoms, with under a tenth of its kinetic energy on N#1.", "shares_of_its_kinetic_energy": {"C#2": 0.59, "Si#5": 0.09, "N#1": 0.08, "Si#3": 0.05}, "moves_for_a_longest_of_1": {"N#1": "0.23 0.06 -0.23", "C#2": "-0.64 -0.31 -0.70", "Si#3": "-0.14 0.04 0.11", "Si#5": "0.21 0.09 0.12"}, "changes_of_bonds_with_those_moves": {"N#1–C#2": 0.36, "N#1–Si#3": 0.48, "N#1–Si#4": -0.34}, "isotopes_in_r²SCAN": [{"change": "¹⁵N in place of ¹⁴N at N#1", "wavenumber_cm⁻¹": 986, "shift_cm⁻¹": -2.3}, {"change": "¹³C in place of ¹²C at C#2", "no_value": "It then mixes with other modes, or no longer counts as local."}], "by_method_cm⁻¹": {"r²SCAN": 988, "HSE06": 995, "PBEsol": 961, "RPBE": 970}, "methods'_range_as_%_of_their_mean": 3.4}], "light_atoms_in_r²SCAN": [{"atom": "N#1", "neighbours_Å": {"C#2": 1.426, "Si#3": 1.615, "Si#4": 1.77}, "principal_axes": [{"axis": "-0.58 0.54 0.60", "force_constant_eV/Å²": 70.2, "own_wavenumber_cm⁻¹": 1168, "quartiles_cm⁻¹": [860, 1370, 1370]}, {"axis": "-0.54 -0.81 0.21", "force_constant_eV/Å²": 19.1, "own_wavenumber_cm⁻¹": 609, "quartiles_cm⁻¹": [330, 500, 780]}, {"axis": "0.61 -0.20 0.77", "force_constant_eV/Å²": 3.36, "own_wavenumber_cm⁻¹": 256, "quartiles_cm⁻¹": [150, 150, 240]}]}], "bonds_by_method_Å": {"N#1–C#2": {"r²SCAN": 1.426, "HSE06": 1.422, "PBEsol": 1.42, "RPBE": 1.43}}, "host_crystal": {"primitive_cell_Å": ["2.1783 -2.1783 0.0000", "-2.1783 0.0000 -2.1783", "2.1783 2.1783 0.0000"], "supercell_matrices": {"90 sites": [[1, 2, 4], [-1, 3, 1], [-4, -3, -2]]}}, "run_times": ["r²SCAN relaxation, force constants and local modes, in VASP, in the small cell (91 atoms): 3,266 s on 16 vCPUs (Intel Xeon).", "HSE06 relaxation and displacements, in VASP, in the small cell (91 atoms): 1,084 s on 16 vCPUs (AMD EPYC).", "PBEsol relaxation and displacements, in VASP, in the small cell (91 atoms): 317 s on 16 vCPUs (AMD EPYC).", "RPBE relaxation and displacements, in VASP, in the small cell (91 atoms): 197 s on 16 vCPUs (AMD EPYC).", "r²SCAN single point at another spin, in VASP, in the small cell (91 atoms): 91 s on 16 vCPUs (Intel Xeon)."]}